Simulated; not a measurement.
{"property": "nucleation of a metal on a surface: a small cluster, flat against heaped", "metal": "Re", "atoms": 5, "substrate": "Cu(111)", "series": ["Re clusters on Cu(111), by the number of atoms", "Clusters of 5 atoms on Cu(111), by the metal", "Clusters of 5 Re atoms, by the substrate"], "slab": "The slab was cut from the bulk crystal, and its lowest 32 atoms are held. Its cell has 64 atoms.", "method": "Plane-wave PAW DFT, with a dipole correction, a 3×3 k-mesh and 0.15 eV of Gaussian smearing, from which the energies are extrapolated to none. r²SCAN+rVV10 (cutoff 450 eV) chose the structures. RPBE (420 eV) and PBEsol (420 eV) relaxed those again wherever they give a value, with no wider search. Each of these has its own lattice constant. In the DFT code each final energy had a search for lower electronic states with collinear spins, which doesn't try every magnetic order. There is no spin–orbit, zero-point or thermal term, and no vibrations were calculated. The free atom is in each method's lowest state, which needn't be the real atom's.", "search": "The learned potentials PET-MAD-S v1.6.0 and PET-OMat-S v1.0.0 (with D3) relaxed 200 random, grown and altered starts, and any that split or came within 4.3 Å of its periodic image was dropped. r²SCAN+rVV10 at 450 eV on a 2×2 k-mesh shifted off Γ began to relax 13 of their low structures, and went on with 8, of which 2 had the full settings. A potential also chose some of the relaxations' steps, but every structure here ends on DFT's own forces (at most 0.06 eV/Å, or 0.08 in the other relaxed methods).", "definitions": "A cluster is heaped if an atom sits on top of others, or stands over 1.2 Å above one and clearly further from the slab, so an upright one counts. Any other is called flat, and can be tilted, puckered or even three-dimensional. Either may be a saddle. One under which a bond of the slab has parted counts apart, as reacted. Reactions, alloying and defects weren't searched for. But for their difference, the energies are of the lower of flat and heaped, and a positive binding is a gain.", "known_errors": "This method missed our own marks against measurements. In r²SCAN+rVV10, dimers' binding on metals had a median error of 47% (0.09 eV; always guessing the measured median gives 34%), too strong in 6 of 14, with the right sign in 10 of 11 changes over 0.1 eV. Lone atoms' binding, nearly all on metals, had a median error of 26% (0.53 eV; always guessing the measured median gives 15%), too strong in 21 of 26, with the right sign in 48 of 62 changes over 0.1 eV. Whether the flat cluster of six is the lower gave the observed wetting in 50 of 59 pairs, and wrongly said 'wets' in 9 and 'does not wet' in 0, while guessing that metals alone are wetted gets 50. No nitride, silica or passivated face was among these. A search of twice the effort from another seed, on 25 random pairs of this sort, ended over 0.1 eV lower for 8 of 129 structures and as much higher for 1 (by at most 1.2 eV, or 11% of that one's binding against free atoms). It found 6 forms that the first hadn't, and missed 3. With a denser mesh (and a metal one layer thicker) or a wider sheet, the binding per atom of 12 clusters of four against free atoms moved by at most 0.09 eV (2%). Heaped less flat moved by at most 0.11 eV (10% of its mean size), but for one case whose new search missed the lowest heap, by 2.0 eV.", "energies_eV": {"heaped less flat, for the whole cluster (positive if flat is lower)": {"r²SCAN+rVV10": -0.58, "RPBE": -0.75, "PBEsol": -0.71}, "binding per atom, against lone adatoms": {"r²SCAN+rVV10": 2.3, "RPBE": 2.46, "PBEsol": 2.93}, "binding of the last atom, against a lone adatom": {"r²SCAN+rVV10": 2.49, "RPBE": 2.8, "PBEsol": 3.25}, "energy per atom over the bulk metal": {"r²SCAN+rVV10": 2.53, "RPBE": 2.3, "PBEsol": 2.53}, "binding per atom, against free atoms": {"r²SCAN+rVV10": 5.43, "RPBE": 4.74, "PBEsol": 6.26}, "binding against two clusters, of 3 and 2 atoms": {"r²SCAN+rVV10": 3.61, "RPBE": 3.79, "PBEsol": 4.12}}, "agreement_on_the_sign": {"heaped less flat, for the whole cluster (positive if flat is lower)": "all 3 methods agree", "binding per atom, against lone adatoms": "all 3 methods agree"}, "structures_in_r²SCAN+rVV10": {"surface_cell_ang": [[10.07, 0.0], [5.04, 8.72]], "flat": {"shape": "planar", "raised_atoms": 0, "distances_between_neighbours_ang": [2.26, 2.26, 2.45, 2.45, 2.49, 2.49, 2.77], "each_atom's_nearest_in_the_slab_ang": ["Cu 2.54, Cu 2.60, Cu 2.67", "Cu 2.54, Cu 2.60, Cu 2.67", "Cu 2.55, Cu 2.59, Cu 2.60", "Cu 2.52, Cu 2.52, Cu 2.52", "Cu 2.55, Cu 2.59, Cu 2.60"], "heights_over_the_clean_slab's_highest_atom_but_H_ang": [2.11, 2.11, 2.11, 1.98, 2.11], "largest_move_of_a_slab_atom_but_H_ang": 0.11, "bader_charge_e": 0.21, "atoms'_Hirshfeld_moments_muB": [0.8, 0.8, 0.5, -0.2, 0.5], "moment_of_the_cell_muB": 2.8, "work_function_eV": 4.61, "binding_within_the_cluster_lifted_off_and_frozen_eV": 14.7, "binding_of_that_frozen_cluster_to_the_slab_eV": 11.87, "distance_to_its_periodic_image_ang": 5.1, "atoms_from_its_middle_ang": ["Re -0.34 -1.80 0.03", "Re -1.73 0.60 0.03", "Re 1.92 -1.76 0.02", "Re 0.71 0.41 -0.10", "Re -0.57 2.55 0.02"], "nearest_slab_atoms_ang": ["Cu 2.11 -0.27 -2.09", "Cu 0.82 1.96 -2.09", "Cu -0.53 -0.30 -2.18", "Cu 0.79 -2.54 -2.12", "Cu -1.80 1.96 -2.12", "Cu -3.03 -0.28 -2.04", "Cu -1.76 -2.49 -2.04", "Cu -0.47 4.12 -2.04", "Cu 3.34 -2.47 -2.04"]}, "heaped": {"shape": "three-dimensional", "raised_atoms": 1, "distances_between_neighbours_ang": [2.4, 2.41, 2.41, 2.41, 2.44, 2.44, 2.45, 2.46], "each_atom's_nearest_in_the_slab_ang": ["Cu 2.53, Cu 2.60, Cu 2.61", "Cu 2.53, Cu 2.59, Cu 2.60", "Cu 2.53, Cu 2.59, Cu 2.60", "Cu 2.53, Cu 2.59, Cu 2.60", "Cu 4.19"], "heights_over_the_clean_slab's_highest_atom_but_H_ang": [2.04, 2.04, 2.04, 2.04, 3.8], "largest_move_of_a_slab_atom_but_H_ang": 0.19, "bader_charge_e": 0.54, "atoms'_Hirshfeld_moments_muB": [0.5, 0.5, -0.5, -0.5, 0.0], "moment_of_the_cell_muB": 0.0, "work_function_eV": 4.16, "binding_within_the_cluster_lifted_off_and_frozen_eV": 16.51, "binding_of_that_frozen_cluster_to_the_slab_eV": 10.64, "distance_to_its_periodic_image_ang": 6.8, "atoms_from_its_middle_ang": ["Re 0.45 -1.64 -0.35", "Re -0.44 1.65 -0.35", "Re -1.64 -0.44 -0.35", "Re 1.65 0.44 -0.35", "Re -0.01 0.00 1.41"], "nearest_slab_atoms_ang": ["Cu 0.67 1.16 -2.57", "Cu -0.64 -1.12 -2.58", "Cu -1.92 1.12 -2.41", "Cu 1.95 -1.11 -2.41", "Cu -3.17 -1.09 -2.34", "Cu 0.66 -3.30 -2.33", "Cu -0.62 3.32 -2.34", "Cu 3.20 1.10 -2.33", "Cu -1.86 -3.24 -2.24"]}}, "lone_adatom": {"binding_against_the_free_atom_eV": {"r²SCAN+rVV10": 3.13, "RPBE": 2.28, "PBEsol": 3.32}, "in_r²SCAN+rVV10": {"each_atom's_nearest_in_the_slab_ang": ["Cu 2.47, Cu 2.47, Cu 2.47"], "heights_over_the_clean_slab's_highest_atom_but_H_ang": [1.94], "largest_move_of_a_slab_atom_but_H_ang": 0.06, "bader_charge_e": 0.16, "atoms'_Hirshfeld_moments_muB": [4.0], "moment_of_the_cell_muB": 4.8, "work_function_eV": 4.37}}, "free_atom's_unpaired_electrons": {"r²SCAN+rVV10": 5.0, "RPBE": 5.0, "PBEsol": 5.0}, "bulk_metal_cohesive_energy_eV": {"r²SCAN+rVV10": 7.96, "RPBE": 7.04, "PBEsol": 8.79}, "clean_slab_in_r²SCAN+rVV10": {"work_function_eV": 4.93}, "other_runs": "Those of the lone adatom, the clean slab and the other references are in this pair's record of two atoms, and each smaller cluster's in its own.", "run_times": ["search for a cluster's structures on the learned potential PET-MAD-S v1.6.0 (69 atoms): 610 s on 8 vCPUs (AMD EPYC).", "search for a cluster's structures on the learned potential PET-OMat-S v1.0.0 (69 atoms): 348 s on 8 vCPUs (AMD EPYC).", "r²SCAN+rVV10 points of a first look at a cluster (first steps chosen on PET-MAD-S v1.6.0, corrected to them), in the DFT code, 7 runs (69 atoms): 470 to 1,575 s each on 8 vCPUs (AMD EPYC, AMD EPYC 9755, Intel Xeon).", "r²SCAN+rVV10 points of a first look at a cluster (first steps chosen on PET-OMat-S v1.0.0, corrected to them), in the DFT code, 6 runs (69 atoms): 274 to 3,325 s each on 8 vCPUs (AMD EPYC, AMD EPYC 9755, Intel Xeon).", "r²SCAN+rVV10 points that relax a cluster (first steps chosen on PET-MAD-S v1.6.0, corrected to them), in the DFT code, 5 runs (69 atoms): 222 to 1,013 s each on 8 vCPUs (AMD EPYC 9755).", "r²SCAN+rVV10 points that relax a cluster (first steps chosen on PET-OMat-S v1.0.0, corrected to them), in the DFT code, 3 runs (69 atoms): 294 to 740 s each on 8 vCPUs (AMD EPYC 9755).", "r²SCAN+rVV10 points that relax a cluster, with the search for lower states (first steps chosen on PET-OMat-S v1.0.0, corrected to them), in the DFT code (69 atoms): 3,306 s on 16 vCPUs (Intel Xeon).", "r²SCAN+rVV10 points that relax a cluster, with the search for lower states (first steps chosen on PET-MAD-S v1.6.0, corrected to them), in the DFT code (69 atoms): 1,708 s on 16 vCPUs (AMD EPYC).", "RPBE points that relax a cluster, with the search for lower states (first steps chosen on PET-OMat-S v1.0.0, corrected to them), in the DFT code (69 atoms): 930 s on 16 vCPUs (Intel Xeon).", "PBEsol points that relax a cluster, with the search for lower states (first steps chosen on PET-OMat-S v1.0.0, corrected to them), in the DFT code (69 atoms): 353 s on 16 vCPUs (AMD EPYC).", "r²SCAN+rVV10 single points of a cluster lifted off its slab, with the search for lower states, in the DFT code, 2 runs (5 atoms): 191 to 347 s each on 8 vCPUs (AMD EPYC, Intel Xeon).", "RPBE points that relax a cluster, with the search for lower states (first steps chosen on PET-MAD-S v1.6.0, corrected to them), in the DFT code (69 atoms): 1,094 s on 16 vCPUs (AMD EPYC).", "PBEsol points that relax a cluster, with the search for lower states (first steps chosen on PET-MAD-S v1.6.0, corrected to them), in the DFT code (69 atoms): 285 s on 16 vCPUs (AMD EPYC)."]}